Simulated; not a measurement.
{"reaction": "RuF5 + AlI3 → RuF4I + AlFI2", "what": "Exchange of ligands in the gas: F on Ru changes places with I on the Al of AlI3.", "about": "One reaction of two uncharged molecules in the gas. The first is a precursor for atomic layer or chemical vapour deposition, a fragment of one or the product of its earlier exchanges, and the other a co-reactant, etchant, by-product or radical that it may meet. Such reactions run where doses overlap, and are only analogues of those on a surface. The reaction was listed by rule, so the same pair may react faster in another way, and its molecules may never have been made. Each is taken as a monomer, though some, such as BH3 and many of Al's, dimerise. Formulas show which atoms are joined, and no multiple bonds.", "method": {"program": "PySCF 2.15.1, in Gaussian basis sets with density fitting. Elements beyond Kr have scalar-relativistic core potentials, and lighter ones no relativity.", "search": "The learned potential OrbMol-v2 searched each molecule's shapes, conformers and spins. It sought the path from random guesses with the bonds half made, and by drawing the free molecules together, and followed each saddle down on both sides. Isomers of one complex are taken to interconvert freely.", "structures": "The lowest few forms of each molecule and the lowest path's saddles were relaxed in ωB97X-D3(BJ), in def2-TZVP with def2-SVP on C and H. So were that path's intermediates, and the reactants' complex and the deepest one where the potential binds them by over 34 kJ/mol, in one whole spin. That functional also gave the harmonic vibrations (by finite differences), the dipoles, the Mayer bond orders and the Hirshfeld charges, whose free atoms are spherical, spin-restricted Hartree–Fock ones. A structure that is marked as repeated is ωB97X-V's instead, as are its vibrations.", "energies": "Single points on those structures in def2-TZVPD, with no counterpoise correction. ωB97M-V is the main method, and each molecule has the spin that is lowest in it. Open shells are unrestricted, and so is a singlet saddle, pair's complex or molecule with a partly filled d shell, where ωB97X-D3(BJ) finds that lower. Those states were tested for stability only in that functional, from which the others start. The d⁰ molecules of Cr, Ru and Os were tested too, unless a doubt says otherwise, but are taken as open shells only where all four functionals prefer that by 8 kJ/mol or more, since exact exchange favours it. Other singlet molecules are restricted and untested. r²SCAN has no exact exchange, and usually puts barriers too low. Spin–orbit coupling is left out, but for the levels of free O, OH and halogen atoms, which are from separate first-order PBE0 runs in our DFT code.", "CCSD(T)": "On restricted Hartree–Fock orbitals with a frozen core, in def2-TZVPP, plus MP2's change on going to def2-QZVPP. It isn't extrapolated to a complete basis. Transition metals' outer s and p shells, and the d shells of Ga to Br and In to I, are correlated in these valence bases with no counterpoise correction, which overbinds their saddles and complexes (by up to 26 kJ/mol, or 39%, in a few tests in MP2).", "thermal_terms": "Ideal gases at 1 bar, of rigid rotors with unscaled harmonic vibrations, each in one conformer. The entropy of modes under about 100 cm⁻¹ is damped by Grimme's formula. All the methods share these terms.", "rates": "Transition-state theory from the free reactants over each saddle, with Eckart's tunnelling. That is in series with their meeting, as hard spheres 5 Å across, and with the products' parting, by detailed balance with such a meeting (or for a single product, with its falling apart at kT/h). They're forward rates, in the limit of high pressure, with any complex in a steady state. An error of 10 kJ/mol changes one eightfold at 300 °C. The shared entropies' error can be tenfold too, and isn't in the spread."}, "known_errors": ["Against measurements on small molecules, ωB97M-V missed three of our five marks. Its reaction enthalpies are off by 7 kJ/mol on average (8%) in 27 cases with no transition metal, which passed, and by 20 (24%) in 14 with one, which missed. Its 16 rates of abstraction are off threefold on average, which passed. Its 12 other rates are off twentyfold, and their changes between like cases by 106%, which missed. The worst are its only two of transition metals: Ti(NMe2)4 with NH3 is ten million times too slow, for no known reason, and Fe(CO)4 with H2, which changes spin, 20,000 times too fast. Its 20 activation energies are off by 7 kJ/mol (42%), which missed. In that order CCSD(T), which lacks that Ti case, is off by 6%, 16%, elevenfold, eightfold and 21%. Four more cases have no calculated rate. Nearly all the rates are of silanes and germanes, and none is of Mo, W, Ru, Rh or Ir, nor of an exchange between centres, a silylation, an addition to an oxo or a transfer of O.", "In 47 random cases with a rate, most of them small, a separate search from other random starts gave one over ten times higher in 1 (2%), by 300,000 times, and over ten times lower in 2.", "DFT refines only the potential's lowest saddle for a stage, unless that fails. "], "molecules": {"RuF5": {"spin": "quartet", "reacting_bonds": ["Ru–F 1.83 Å, order 0.89"], "charges_e": ["Ru +1.02"], "dipole_D": 0.68, "symmetry_number": 4}, "AlI3": {"spin": "singlet", "reacting_bonds": ["Al–I 2.43 Å, order 1.29"], "charges_e": ["Al +0.35"], "dipole_D": 0.01, "symmetry_number": 6}, "RuF4I": {"spin": "quartet", "reacting_bonds": ["Ru–I 2.48 Å, order 1.30"], "charges_e": ["Ru +0.82"], "dipole_D": 2.56, "symmetry_number": 4}, "AlFI2": {"spin": "singlet", "reacting_bonds": ["Al–F 1.64 Å, order 1.14"], "charges_e": ["Al +0.50"], "dipole_D": 0.93, "symmetry_number": 2}}, "reaction_enthalpy_at_298_K_kJ_mol": {"ωB97M-V": -148.7, "PW6B95-D3(BJ)": -154.8, "PBE0-D3(BJ)": -142.8, "r²SCAN-D4": -141.5, "CCSD(T)": -168.8, "range": "27.3 kJ/mol, 18% of their mean size", "signs": "agree"}, "of_which_zero_point_kJ_mol": -0.5, "reaction_entropy_at_298_K_J_mol_K": 11.7, "ωB97M-V_reaction_free_energy_at_1_bar_kJ_mol": {"100 °C": -153.3, "200 °C": -154.8, "300 °C": -156.4, "400 °C": -158.1}, "paths": [{"whole_spin": "quartet", "tries": 64, "path": "The lowest found. A lower one may exist.", "stages": [{"repeated": "So it was repeated in ωB97X-V, which gave any structure and vibrations here.", "no_saddle_in_DFT": "On the potential the free reactants can fall together into the products' complex with no barrier. ωB97X-V single points at 26 places on that approach, from -1 to -293 kJ/mol over those molecules in their lowest spins (with the zero of the first run), rise by 6 kJ/mol, so there may be a barrier of up to about that, but a search from their top found no saddle of this reaction."}]}], "rates": {"no_saddle": "The methods enter only by the reaction's free energy, so their agreement says nothing of the rate's error.", "°C": [100, 200, 300, 400], "log10_rate_constant_cm3_per_molecule_and_s": {"hard spheres": [-9.7, -9.7, -9.6, -9.6]}, "ωB97M-V_log10_chance_per_collision": [0.0, 0.0, 0.0, 0.0], "ωB97M-V_limited_at_300_°C_by": "the reactants' meeting, so this is only a ceiling, and the need to line up can make the real rate far lower"}, "doubts": ["Some of these results are doubtful; see the notes after them."], "notes_on_the_results": {"doubts": ["A stage of the quartet path has no saddle in DFT, and its rate takes that stage to be no bottleneck."]}, "run_times": ["search over shapes, conformers and spins, with the learned potential OrbMol-v2, 4 runs (4 to 6 atoms): 13 to 32 s each on 4 vCPUs (AMD EPYC).", "ωB97X-D3(BJ) relaxations and vibrations, and single points in four functionals, in PySCF, 2 runs (6 atoms): 4,537 to 7,645 s each on 16 vCPUs (AMD EPYC).", "ωB97X-D3(BJ) relaxations and vibrations, and single points in four functionals, in PySCF, 2 runs (4 atoms): 112 to 127 s each on 8 vCPUs (AMD EPYC).", "search for a reaction's path, with the learned potential OrbMol-v2 (10 atoms): 196 s on 16 vCPUs (AMD EPYC).", "ωB97X-D3(BJ) single points along a path, and a saddle search from its top, in PySCF (10 atoms): 21,226 s on 16 vCPUs (AMD EPYC).", "ωB97X-V single points along a path, and a saddle search from its top, in PySCF (10 atoms): 17,594 s on 32 vCPUs (AMD EPYC).", "ωB97X-D3(BJ) relaxation of a complex, in PySCF, 2 runs (10 atoms): 2,952 to 6,057 s each on 16 vCPUs (AMD EPYC).", "ωB97X-V relaxation of a complex, in PySCF, 2 runs (10 atoms): 3,571 to 3,824 s each on 32 vCPUs (AMD EPYC).", "CCSD(T) in a triple-zeta basis, and MP2 in that and a quadruple-zeta one, in PySCF, 2 runs (6 atoms): 1,750 to 4,271 s each on 16 vCPUs (AMD EPYC).", "CCSD(T) in a triple-zeta basis, and MP2 in that and a quadruple-zeta one, in PySCF, 2 runs (4 atoms): 117 to 289 s each on 8 vCPUs (AMD EPYC)."]}